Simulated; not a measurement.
{"property": "nucleation of a metal on a surface: a small cluster, flat against heaped", "metal": "Nb", "atoms": 2, "substrate": "Ta(110)", "series": ["Nb clusters on Ta(110), by the number of atoms", "Clusters of 2 atoms on Ta(110), by the metal", "Clusters of 2 Nb atoms, by the substrate"], "slab": "The slab was cut from the bulk crystal, and its lowest 48 atoms are held. Its cell has 96 atoms.", "method": "Plane-wave PAW DFT, with a dipole correction, a 3×3 k-mesh and 0.15 eV of Gaussian smearing, from which the energies are extrapolated to none. r²SCAN+rVV10 (cutoff 450 eV) chose the structures. RPBE (420 eV) and PBEsol (420 eV) relaxed those again wherever they give a value, with no wider search. Each of these has its own lattice constant. In the DFT code each final energy had a search for lower electronic states with collinear spins, which doesn't try every magnetic order. There is no spin–orbit, zero-point or thermal term, and no vibrations were calculated. The free atom is in each method's lowest state, which needn't be the real atom's.", "search": "The learned potentials PET-MAD-S v1.6.0 and PET-OMat-S v1.0.0 (with D3) relaxed 200 random, grown and altered starts, and any that split or came within 4.3 Å of its periodic image was dropped. r²SCAN+rVV10 at 450 eV on a 2×2 k-mesh shifted off Γ began to relax 2 of their low structures, and went on with 1, of which 1 had the full settings. A potential also chose some of the relaxations' steps, but every structure here ends on DFT's own forces (at most 0.06 eV/Å, or 0.08 in the other relaxed methods).", "definitions": "A cluster is heaped if an atom sits on top of others, or stands over 1.2 Å above one and clearly further from the slab, so an upright one counts. Any other is called flat, and can be tilted, puckered or even three-dimensional. Either may be a saddle. One under which a bond of the slab has parted counts apart, as reacted. Reactions, alloying and defects weren't searched for. But for their difference, the energies are of the lower of flat and heaped, and a positive binding is a gain.", "known_errors": "This method missed our own marks against measurements. In r²SCAN+rVV10, dimers' binding on metals had a median error of 47% (0.09 eV; always guessing the measured median gives 34%), too strong in 6 of 14, with the right sign in 10 of 11 changes over 0.1 eV. Lone atoms' binding, nearly all on metals, had a median error of 26% (0.53 eV; always guessing the measured median gives 15%), too strong in 21 of 26, with the right sign in 48 of 62 changes over 0.1 eV. Whether the flat cluster of six is the lower gave the observed wetting in 50 of 59 pairs, and wrongly said 'wets' in 9 and 'does not wet' in 0, while guessing that metals alone are wetted gets 50. No nitride, silica or passivated face was among these. A search of twice the effort from another seed, on 25 random pairs of this sort, ended over 0.1 eV lower for 8 of 129 structures and as much higher for 1 (by at most 1.2 eV, or 11% of that one's binding against free atoms). It found 6 forms that the first hadn't, and missed 3. With a denser mesh (and a metal one layer thicker) or a wider sheet, the binding per atom of 12 clusters of four against free atoms moved by at most 0.09 eV (2%). Heaped less flat moved by at most 0.11 eV (10% of its mean size), but for one case whose new search missed the lowest heap, by 2.0 eV.", "doubts": ["Some of these results are doubtful; see the notes after them."], "energies_eV": {"binding per atom, against lone adatoms": {"r²SCAN+rVV10": 0.27, "RPBE": 0.35, "PBEsol": 0.4}, "binding of the last atom, against a lone adatom": {"r²SCAN+rVV10": 0.54, "RPBE": 0.69, "PBEsol": 0.79}, "energy per atom over the bulk metal": {"r²SCAN+rVV10": 0.67, "RPBE": 0.59, "PBEsol": 0.8}, "binding per atom, against free atoms": {"r²SCAN+rVV10": 6.09, "RPBE": 5.79, "PBEsol": 6.9}}, "agreement_on_the_sign": {"binding per atom, against lone adatoms": "all 3 methods agree"}, "forms_not_found": {"heaped": "The potentials' search gave no heaped structure, so DFT tried none."}, "structures_in_r²SCAN+rVV10": {"surface_cell_ang": [[11.41, -8.07], [7.61, 10.76]], "flat": {"shape": "a line", "raised_atoms": 0, "distances_between_neighbours_ang": [2.41], "each_atom's_nearest_in_the_slab_ang": ["Ta 2.62, Ta 2.74, Ta 2.85", "Ta 2.62, Ta 2.74, Ta 2.85"], "heights_over_the_clean_slab's_highest_atom_but_H_ang": [2.04, 2.04], "largest_move_of_a_slab_atom_but_H_ang": 0.11, "bader_charge_e": -0.16, "atoms'_Hirshfeld_moments_muB": [0.0, 0.0], "moment_of_the_cell_muB": 0.0, "work_function_eV": 4.43, "binding_within_the_cluster_lifted_off_and_frozen_eV": 2.79, "binding_of_that_frozen_cluster_to_the_slab_eV": 9.38, "distance_to_its_periodic_image_ang": 11.5, "atoms_from_its_middle_ang": ["Nb 1.17 0.28 0.00", "Nb -1.17 -0.28 0.00"], "nearest_slab_atoms_ang": ["Ta -2.39 -1.37 -2.05", "Ta 2.39 1.37 -2.05", "Ta -0.48 1.42 -2.03", "Ta 0.48 -1.42 -2.03", "Ta 3.35 -1.33 -1.99", "Ta -3.35 1.33 -1.99"]}}, "lone_adatom": {"binding_against_the_free_atom_eV": {"r²SCAN+rVV10": 5.81, "RPBE": 5.45, "PBEsol": 6.5}, "in_r²SCAN+rVV10": {"each_atom's_nearest_in_the_slab_ang": ["Ta 2.58, Ta 2.58, Ta 2.94, Ta 2.94"], "heights_over_the_clean_slab's_highest_atom_but_H_ang": [1.87], "largest_move_of_a_slab_atom_but_H_ang": 0.09, "bader_charge_e": -0.06, "atoms'_Hirshfeld_moments_muB": [1.2], "moment_of_the_cell_muB": 1.0, "work_function_eV": 4.64}}, "free_atom's_unpaired_electrons": {"r²SCAN+rVV10": 5.0, "RPBE": 5.0, "PBEsol": 5.0}, "bulk_metal_cohesive_energy_eV": {"r²SCAN+rVV10": 6.76, "RPBE": 6.39, "PBEsol": 7.7}, "clean_slab_in_r²SCAN+rVV10": {"work_function_eV": 4.99}, "notes_on_the_results": {"doubts": ["The program questioned the state or energy of the free atom in PBEsol (fractionally_occupied_shell)."]}, "run_times": ["search for a cluster's structures on the learned potential PET-MAD-S v1.6.0, 2 runs (97 to 98 atoms): 230 to 313 s each on 8 vCPUs (AMD EPYC).", "search for a cluster's structures on the learned potential PET-OMat-S v1.0.0, 2 runs (97 to 98 atoms): 120 to 195 s each on 8 vCPUs (AMD EPYC, Intel Xeon).", "r²SCAN+rVV10 points of a first look at a cluster (first steps chosen on PET-MAD-S v1.6.0, corrected to them), in the DFT code (98 atoms): 217 s on 16 vCPUs (AMD EPYC).", "r²SCAN+rVV10 points of a first look at a cluster (first steps chosen on PET-OMat-S v1.0.0, corrected to them), in the DFT code (98 atoms): 638 s on 8 vCPUs (AMD EPYC 9755).", "r²SCAN+rVV10 points that relax a cluster (first steps chosen on PET-MAD-S v1.6.0, corrected to them), in the DFT code (98 atoms): 435 s on 8 vCPUs (AMD EPYC 9755).", "r²SCAN+rVV10 points that relax a cluster, with the search for lower states (first steps chosen on PET-MAD-S v1.6.0, corrected to them), in the DFT code (98 atoms): 2,584 s on 32 vCPUs (Intel Xeon).", "RPBE points that relax a cluster, with the search for lower states (first steps chosen on PET-MAD-S v1.6.0, corrected to them), in the DFT code, 2 runs (97 to 98 atoms): 697 to 1,064 s each on 32 vCPUs (AMD EPYC, AMD EPYC 9755).", "PBEsol points that relax a cluster, with the search for lower states (first steps chosen on PET-MAD-S v1.6.0, corrected to them), in the DFT code, 2 runs (97 to 98 atoms): 836 to 1,055 s each on 32 vCPUs (AMD EPYC, AMD EPYC 9755).", "r²SCAN+rVV10 single points of a cluster lifted off its slab, with the search for lower states, in the DFT code (2 atoms): 162 s on 8 vCPUs (AMD EPYC 9755).", "r²SCAN+rVV10 relaxation of a bulk metal in the DFT code, 2 runs (1 atoms): 10 to 12 s each on 8 vCPUs (AMD EPYC).", "r²SCAN+rVV10 relaxation of a clean slab (96 atoms): 1,043 s on 32 vCPUs (AMD EPYC).", "test of whether clusters break a slab's bonds, on the learned potential PET-MAD-S v1.6.0 (100 atoms): 135 s on 4 vCPUs (AMD EPYC).", "test of whether clusters break a slab's bonds, on the learned potential PET-OMat-S v1.0.0 (100 atoms): 92 s on 4 vCPUs (AMD EPYC).", "r²SCAN+rVV10 points of a first look at a cluster (first steps chosen on PET-MAD-S v1.6.0, corrected to them), in the DFT code (97 atoms): 929 s on 8 vCPUs (AMD EPYC 9755).", "r²SCAN+rVV10 points that relax a cluster, with the search for lower states (first steps chosen on PET-MAD-S v1.6.0, corrected to them), in the DFT code (97 atoms): 6,233 s on 60 vCPUs (Intel Xeon).", "r²SCAN+rVV10 points that relax a cluster, with the search for lower states, in the DFT code (97 atoms): 2,143 s on 32 vCPUs (AMD EPYC).", "RPBE relaxation of a bulk metal in the DFT code, 2 runs (1 atoms): 8 to 9 s each on 8 vCPUs (AMD EPYC).", "RPBE relaxation of a clean slab, 2 runs (96 atoms): 118 to 890 s each on 16 vCPUs (AMD EPYC).", "PBEsol relaxation of a bulk metal in the DFT code, 2 runs (1 atoms): 8 s each on 8 vCPUs (AMD EPYC).", "PBEsol relaxation of a clean slab, 2 runs (96 atoms): 61 to 796 s each on 16 vCPUs (AMD EPYC).", "r²SCAN+rVV10 single point of a clean slab, with the search for lower states, in the DFT code (96 atoms): 1,718 s on 16 vCPUs (AMD EPYC).", "r²SCAN+rVV10 states of a free atom in the DFT code (1 atoms): 89 s on 8 vCPUs (AMD EPYC).", "RPBE single point of a clean slab, with the search for lower states, in the DFT code (96 atoms): 978 s on 16 vCPUs (AMD EPYC).", "RPBE states of a free atom in the DFT code (1 atoms): 17 s on 8 vCPUs (AMD EPYC).", "PBEsol single point of a clean slab, with the search for lower states, in the DFT code (96 atoms): 1,102 s on 16 vCPUs (AMD EPYC).", "PBEsol states of a free atom in the DFT code (1 atoms): 28 s on 8 vCPUs (AMD EPYC)."]}